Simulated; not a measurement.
{"formula": "Ra3P6O6N8", "space_group": "P-3", "property": "orbital make-up of the electronic states", "method": {"name": "r²SCAN, with Löwdin's projections of the states", "program": "our DFT code", "known_error": "In our tests on 61 crystals, our DFT code and VASP agreed within 0.05 eV on a centre and 1 point on a share nine times in ten, but another choice of orbitals often changes a share by 10 to 60% of itself, and typically moves a centre by 0.1 eV, or by 0.3 for an early metal's d and 0.7 for a metal's p."}, "notes": ["Our DFT code projects the states on free atoms' orbitals, made orthogonal by Löwdin's method, and our own script averages over energy, so counts and shares are approximate.", "A shell's centre is the mean energy of the middle 80% of its filled states, over all its element's atoms, and its marks are the means around their 10% and 90% points. Its count includes its share of the bonds, so a formally empty shell has one too.", "Energies are from the valence-band top, and states are counted down to −12 eV. A shell may have gaps between its marks, so its centre is a mean and needn't be a level. Weight in a distant band can pull a mark far out, and the centre too.", "The shares of the highest filled and the lowest empty state are means over any states that are degenerate with them. Those within 0.3 eV can differ, since a flatter band nearby can outweigh that state.", "The empty d shell of Ra is projected on for the shares, and not for the counts.", "The d shell of Ra is wide enough to take in part of the neighbours' states, so its weight in the filled states can be too high.", "The values leave out spin–orbit coupling.", "The remaining notes are on the crystal's structure and ground state.", "Nearly all the compounds of Ra from which the hull is built are copies of like elements' compounds, so a missing competing phase is likelier than usual.", "The gap in r²SCAN is typically 20 to 30% too narrow, by our tests."], "caution": "Some of these results are doubtful; see the notes after them.", "structure": {"cell": {"a": 7.469, "c": 6.521}, "sites": [["Ra", "1a", 0, 0, 0], ["Ra", "2d", "1/3", "2/3", 0.1142], ["P", "6g", 0.1771, 0.4012, 0.5989], ["O", "6g", 0.0802, 0.3697, 0.8119], ["N", "2d", "1/3", "2/3", 0.5689], ["N", "6g", 0.0213, 0.328, 0.4064]], "relaxed_in": "r²SCAN", "starting_structure": "a guess, made by putting other elements into another crystal's structure, with its cell estimated from like compounds, by learned potentials and a fit to DFT's volumes"}, "values": {"filled_shells": {"P 3p": {"electrons_per_atom": 1.4, "centre_eV": -6.72, "lower_mark_eV": -10.0, "upper_mark_eV": -3.2}, "O 2p": {"electrons_per_atom": 5.1, "centre_eV": -3.63, "lower_mark_eV": -6.8, "upper_mark_eV": -1.6}, "N 2p": {"electrons_per_atom": 4.5, "centre_eV": -3.67, "lower_mark_eV": -9.2, "upper_mark_eV": -0.9}}, "shares_within_0.3_eV_of_the_valence_band_top_percent": {"N 2p": 92, "O 2p": 2, "P 3p": 1, "Ra 6d": 1, "the rest": 3}, "shares_within_0.3_eV_of_the_conduction_band_bottom_percent": {"Ra 6d": 34, "P 3p": 10, "N 2p": 5, "O 2p": 2, "the rest": 49}, "shares_of_the_highest_filled_state_percent": {"N 2p": 93, "O 2p": 3, "Ra 6d": 1, "the rest": 3}, "shares_of_the_lowest_empty_state_percent": {"Ra 6d": 10, "P 3p": 3, "N 2p": 2, "O 2p": 1, "the rest": 84}}, "ground_state": {"method": "r²SCAN", "program": "our DFT code", "energy_above_hull_meV_per_atom": 0, "magnetic_order": "none"}, "notes_on_the_results": {"notes": ["What a shell has below the lowest energy that is counted, as in the 2s bands of N, O and F, is left out, so its count can be short. That limit may run through a band here, so the marks and centres of P 3p may depend on it.", "The rest of the states lies in shells that aren't named, such as most elements' outer s, or in no orbital, as between the atoms. At the conduction-band bottom it is so large that the named shells are a poor description. Most metals' empty p shells aren't projected on, so their neighbours' counts and shares take in part of that weight."]}, "run_times": {"this_property": ["Our DFT code, r²SCAN single point with density of states, 2 runs (23 atoms, 4×4×4 k-mesh, 9×9×9 k-mesh for the density of states): 51 to 54 s each on 16 vCPUs (Intel Xeon).", "Of these, the runs added for the analysis of the shells (methods run: r²SCAN) used 14 vCPU-minutes.", "Of these, the runs added for the analysis of the band edges (methods run: r²SCAN) used 14 vCPU-minutes.", "A calculation may also rest on runs that weren't added for it."]}}